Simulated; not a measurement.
{"formula": "SrSc2Ni3", "space_group": "P4/mmm", "property": "orbital make-up of the electronic states", "method": {"name": "r²SCAN, with Löwdin's projections of the states", "program": "our DFT code", "known_error": "In our tests on 61 crystals, our DFT code and VASP agreed within 0.05 eV on a centre and 1 point on a share nine times in ten, but another choice of orbitals often changes a share by 10 to 60% of itself, and typically moves a centre by 0.1 eV, or by 0.3 for an early metal's d and 0.7 for a metal's p."}, "notes": ["Our DFT code projects the states on free atoms' orbitals, made orthogonal by Löwdin's method, and our own script averages over energy, so counts and shares are approximate.", "A shell's centre is the mean energy of the middle 80% of its filled states, over all its element's atoms, and its marks are the means around their 10% and 90% points. Its count includes its share of the bonds, so a formally empty shell has one too.", "Energies are from the Fermi level, and states are counted down to −12 eV, or −17 for Sc 3d. A shell may have gaps between its marks, so its centre is a mean and needn't be a level. Weight in a distant band can pull a mark far out, and the centre too.", "Densities of states are of both spins, and are converged to about 5%, except beside narrow peaks and in dips. Those at the Fermi level are averaged over about 0.1 eV, so beside a steep edge they take in its tail.", "The rest of the states lies in shells that aren't named, such as most elements' outer s, or in no orbital, as between the atoms. Most metals' empty p shells aren't projected on, so their neighbours' counts and shares take in part of that weight.", "The empty d shell of Sr is projected on for the shares, and not for the counts.", "The d shells of Sr and Sc are wide enough to take in part of the neighbours' states, so their weight in the filled states and at the Fermi level can be too high."], "values": {"filled_shells": {"Sc 3d": {"electrons_per_atom": 2.0, "centre_eV": -2.05, "lower_mark_eV": -3.4, "upper_mark_eV": -0.4}, "Ni 3d": {"electrons_per_atom": 9.0, "centre_eV": -1.75, "lower_mark_eV": -2.6, "upper_mark_eV": -1.0}}, "states_at_the_fermi_level_per_eV_per_atom": 0.67, "mean_states_per_eV_per_atom_in_ranges_from_the_fermi_level": {"−1.5 to 0 eV": 1.29, "−0.3 to 0 eV": 0.66, "0 to 0.3 eV": 0.71, "0 to 1.5 eV": 0.71}, "shares_at_the_fermi_level_percent": {"Sc 3d": 30, "Ni 3d": 29, "Sr 4d": 16, "the rest": 25}, "states_at_the_fermi_level_per_eV_per_atom_of_its_element": {"Sr 4d": 0.64, "Sc 3d": 0.61, "Ni 3d": 0.39}}, "structure": {"cell": {"a": 3.262, "c": 10.086}, "sites": [["Sr", "1a", 0, 0, 0], ["Sc", "2g", 0, 0, 0.3467], ["Ni", "1d", 0.5, 0.5, 0.5], ["Ni", "2h", 0.5, 0.5, 0.2222]], "relaxed_in": "r²SCAN", "starting_structure": "a guess, made by putting other elements into a known structure and scaling its cell"}, "ground_state": {"method": "r²SCAN", "program": "our DFT code", "energy_above_hull_meV_per_atom": 179, "magnetic_order": "none"}, "notes_on_the_results": {"notes": ["Within 1.5 eV of the Fermi level the density of states, per eV and atom and averaged over about 0.1 eV, is highest (3.77) at the lower end of that range. Within 1.5 eV of the Fermi level it is lowest (0.55) at −0.45 eV."]}, "run_times": {"this_property": ["Our DFT code, r²SCAN single point with density of states, 2 runs (6 atoms, 484 k-points, 2,800-point k-mesh for the density of states): 35 to 39 s each on 4 vCPUs (AMD EPYC).", "Of these, the runs added for the analysis of the shells (methods run: r²SCAN) used 2.3 vCPU-minutes.", "Of these, the runs added for the analysis of the Fermi level (methods run: r²SCAN) used 2.6 vCPU-minutes.", "A calculation may also rest on runs that weren't added for it."]}}